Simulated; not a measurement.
{"material": "Pn-3m SiC₂N₄(100) on I4/mmm Ba₃In₂O₆(001)", "family": "junctions of semiconductors and insulators", "design": {"substrate": "Ba3In2O6", "film": "SiC2N4", "fit": 1}, "method": "One abrupt interface between two stoichiometric slabs in vacuum, at 0 K, with the film strained to the substrate. Indices are on the axes of each space group's standard setting. Each crystal was relaxed beforehand in r²SCAN+rVV10 in VASP. The learned potential PET-MAD ranked its faces and endings, and with D3 chose the arrangement, and but for magnetic metals and some other magnets set the film's thinning and inner displacements and each slab's far face, which DFT holds as they are. r²SCAN+rVV10 in our DFT code (PAW, 480 eV, dipole correction) relaxed up to 6 Å on each side of the interface, and the same atoms of each slab alone, for up to three pairs of endings. The values are those of the pair with the highest work of separation less the cost of its two cuts, which is the potential's less what the bare slabs gain in DFT. That pair's bare film is then compared, by its shape, with a table, made once beforehand, of the substrates that this library's calculations relaxed for the same cut of its face. Here the most like of them lies clearly above the lowest in a cell that tiles this one, of those with no more paired anions. So the film is also started from that lowest slab, strained to fit, and relaxed and run in the same way as the search's. It ends 0.43 J/m² lower, so the work of separation, the film's bare levels and the dipole are that film's. The field that carries the film's band edges to the interface in the joined cell is still fitted with the search's own film. Band edges are those of the unstrained bulk crystals in HSE06, plus any spin–orbit shift, lined up by the atoms' potentials in each slab's middle, and followed to the interface along any field there. The spin–orbit shifts of Ba₃In₂O₆ are from r²SCAN in VASP.", "check_against_measurements": {"summary": "The valence offsets were compared with published measurements on 103 pairs, whatever face was measured, and the conduction offsets on 40, many of them derived from measured gaps. They were 0.91 and 0.93 eV off (root mean square). Half of the valence offsets were within 0.38 eV, but 19 missed by over 1 eV, and the worst by 3.9 eV. Sorted afterwards, those with a face that is said to be made neutral by a partly filled plane, or with a warning of a field, did no better than predicting no change, and those with a gap of over 6 eV were about 1.2 eV off. The work and the dipole are unchecked. About a fifth of the library was added after this comparison: most of its magnets, ordered alloys and semimetals, every crystal of over 24 atoms, and those with Pr, Nd or a noble gas.", "properties": {"valence offset": {"bar": "missed, with a mean error in a change of 0.92 eV, against a bar of 0.35 and 1.76 for predicting no change", "least_change_taken_as_resolved": "0.95 eV"}, "conduction offset": {"bar": "missed, with a mean error in a change of 0.70 eV, against a bar of 0.35 and 1.42 for predicting no change", "least_change_taken_as_resolved": "0.95 eV"}}}, "known_limit": "Our DFT code often warns that a k-mesh, which is shifted off Γ, lacks the crystal's symmetry. For 107 bulk crystals with that warning, the HSE06 gaps were within 0.1 eV of VASP's. Its effect on the slabs is untested.", "warnings": ["Nothing tests how far the two crystals would react in time, or whether this interface could be grown. Other faces, endings or oxygen contents can give very different values."], "caution": "Some of these results are doubtful; see the notes after them.", "substrate": {"formula": "Ba3In2O6", "space_group": "I4/mmm", "lattice_lengths_A": [4.193, 4.193, 21.545], "face": "(001)", "cells_in_the_ending": 1, "outer_planes_before_relaxing": "O, Ba at 0.3 Å, In at 2.1 Å, O₂ at 2.5 Å", "on_the_relaxed_bare_face": "each element's outermost atom lies at a depth of 0.0 Å for O, 0.3 Å for Ba and 2.1 Å for In", "hse06_gap_eV": 2.12, "r2scan_rvv10_gap_without_spin_orbit_coupling_eV": 1.33, "spin_orbit_coupling_included": true, "bare_ionisation_energy_eV": 5.05, "bare_electron_affinity_eV": 2.94}, "film": {"formula": "SiC2N4", "space_group": "Pn-3m", "lattice_lengths_A": [6.639, 6.639, 6.639], "face": "(100)", "cells_in_the_ending": 1, "outer_planes_before_relaxing": "N, C at 0.7 Å, N at 1.4 Å, Si at 2.4 Å (the cut goes through a plane of N₂, and leaves it partly filled, with N)", "on_the_relaxed_bare_face": "each element's outermost atom lies at a depth of 0.0 Å for N, 0.0 Å for C and 0.9 Å for Si", "note": "The lattice lengths are the unstrained crystal's, and the bare levels the strained film's.", "hse06_gap_eV": 5.56, "r2scan_rvv10_gap_without_spin_orbit_coupling_eV": 4.79, "spin_orbit_coupling_included": false, "bare_ionisation_energy_eV": 7.53, "bare_electron_affinity_eV": 1.96}, "fit": "2 cells of SiC₂N₄(100) on 5 of Ba₃In₂O₆(001), with [01-1] along [2-10], in 87.9 Å² and 249 atoms; the film is strained by −0.1% and −0.1% in the plane and −0.6% along its normal", "values": {"valence_offset_eV": null, "conduction_offset_eV": null, "work_of_separation_J_per_m2": null, "shortest_distance_across_A": 1.61, "interface_dipole_eV": null, "alignment": null}, "standard_errors": {}, "definitions": {"valence_offset_eV": "The film's valence edge less the substrate's.", "conduction_offset_eV": "The film's conduction edge less the substrate's.", "work_of_separation_J_per_m2": "The energy to part the interface into two relaxed slabs, with the film still strained.", "shortest_distance_across_A": "The shortest distance between an atom of the substrate and one of the film.", "interface_dipole_eV": "How far joining raises the film's levels against the substrate's, from where a common vacuum level puts them."}, "search": ["Ba₃In₂O₆ ends, before relaxing and in one cell of its face, in O, Ba at 0.3 Å, In at 2.1 Å, O₂ at 2.5 Å", "SiC₂N₄ ends, before relaxing and in one cell of its face, in N, C at 0.7 Å, N at 1.4 Å, Si at 2.4 Å (the cut goes through a plane of N₂, and leaves it partly filled, with N)"], "other_endings": [], "bonding": "shortest distance across 1.61 Å (Si–O, the film's atom first); contacts within 1.17 times their covalent radii and 0.7 Å of both atoms' shortest: Si–O 1.1 per nm² at 1.61 Å, N–Ba 5.7 per nm² at 2.76–3.32 Å, C–Ba 1.1 per nm² at 3.19 Å", "structure": {"cell_A": [[4.193, 8.385, 0.0], [-8.385, 4.193, 0.0], [0.0, 0.0, 64.0]], "symbols": "O Ba In O O Ba O O In Ba O O Ba In O O Ba O O In Ba O O Ba In O O Ba O O In Ba O O Ba In O O Ba O O In Ba O O Ba In O O Ba O O In Ba O O Ba In O O Ba O O In Ba O O Ba In O O Ba O O In Ba O O Ba In O O Ba O O In Ba O O Ba In O O Ba O O In Ba O O Ba In O O Ba O O In Ba O O Ba In O O Ba O O In Ba O O Ba In O O Ba O O In Ba O O Ba In O O Ba O O In Ba O O Ba In O O Ba O O In Ba O O Ba In O O Ba O O In Ba O N C N Si N N C C N N Si N N C C N N Si N N C C N N Si N N C C N N Si N N C C N N Si N C N N C N Si N N C C N N Si N N C C N N Si N N C C N N Si N N C C N N Si N N C C N N Si N C N", "substrate_atoms": 165, "positions_from_the_learned_potential_A": [[-2.1, 6.29, 6.78], [-4.19, 4.19, 7.11], [-2.1, 6.29, 8.84], [-2.1, 4.19, 9.24], [-4.19, 6.29, 9.24], [-4.19, 4.19, 11.05], [-2.1, 4.19, 12.87], [-4.19, 6.29, 12.87], [-2.1, 6.29, 13.26], [-4.19, 4.19, 15.0], [-2.1, 6.29, 15.34], [-4.19, 4.19, 17.55], [-2.1, 6.29, 17.89], [-0.0, 8.39, 19.63], [-4.19, 6.29, 20.03], [-2.1, 4.19, 20.03], [-2.1, 6.29, 21.83], [-4.19, 6.29, 23.64], [-2.1, 4.19, 23.64], [-4.19, 4.19, 24.03], [-2.1, 6.29, 25.78], [-0.0, 8.39, 26.12], [-2.1, 6.29, 28.32], [-4.19, 4.19, 28.66], [-2.1, 6.29, 30.41], [-2.1, 4.19, 30.8], [-4.19, 6.29, 30.8], [-4.18, 4.17, 32.65], [-2.1, 4.2, 34.43], [-4.2, 6.25, 34.34], [-2.08, 6.31, 34.92], [0.25, 8.57, 36.94], [-2.47, 6.29, 36.95], [-2.1, 10.49, 6.78], [-4.19, 8.38, 7.11], [-2.1, 10.48, 8.84], [-2.1, 8.39, 9.24], [-4.19, 10.48, 9.24], [-4.19, 8.38, 11.05], [-2.1, 8.39, 12.87], [-4.19, 10.48, 12.87], [-2.1, 10.48, 13.26], [-4.19, 8.39, 15.0], [-2.1, 10.48, 15.34], [-4.19, 8.39, 17.55], [-2.1, 10.48, 17.89], [-4.19, 4.19, 19.63], [-4.19, 10.48, 20.03], [-2.1, 8.39, 20.03], [-2.1, 10.48, 21.83], [-4.19, 10.48, 23.64], [-2.1, 8.39, 23.64], [-4.19, 8.39, 24.03], [-2.1, 10.48, 25.78], [-4.19, 4.19, 26.12], [-2.1, 10.48, 28.32], [-4.19, 8.39, 28.66], [-2.1, 10.48, 30.41], [-2.1, 8.39, 30.8], [-4.19, 10.48, 30.8], [-4.21, 8.39, 32.67], [-2.14, 8.36, 34.35], [-4.22, 10.49, 34.37], [-2.12, 10.42, 34.87], [-4.24, 4.28, 36.54], [-2.34, 10.39, 36.9], [-6.29, 6.29, 6.78], [-4.19, 12.58, 7.11], [-6.29, 6.29, 8.84], [-6.29, 4.19, 9.24], [-0.0, 2.1, 9.24], [4.19, 8.38, 11.05], [-6.29, 4.19, 12.87], [-0.0, 2.1, 12.87], [-6.29, 6.29, 13.26], [0.0, 0.0, 15.0], [-6.29, 6.29, 15.34], [-8.39, 4.19, 17.55], [-6.29, 6.29, 17.89], [-4.19, 8.39, 19.63], [-0.0, 2.1, 20.03], [-6.29, 4.19, 20.03], [-6.29, 6.29, 21.83], [-0.0, 2.1, 23.64], [-6.29, 4.19, 23.64], [-8.39, 4.19, 24.03], [-6.29, 6.29, 25.78], [-4.19, 8.39, 26.12], [-6.29, 6.29, 28.32], [0.0, 0.0, 28.66], [-6.29, 6.29, 30.41], [-6.29, 4.19, 30.8], [-0.0, 2.1, 30.8], [-4.18, 12.56, 32.63], [-6.27, 4.13, 34.4], [0.05, 2.13, 34.32], [-6.27, 6.27, 34.78], [-4.19, 8.38, 36.78], [-6.34, 6.13, 36.82], [2.09, 6.29, 6.78], [0.0, 4.19, 7.11], [2.1, 6.29, 8.84], [2.1, 4.19, 9.24], [-0.0, 6.29, 9.24], [-0.0, 4.19, 11.05], [2.1, 4.19, 12.87], [-0.0, 6.29, 12.87], [2.1, 6.29, 13.26], [-0.0, 4.19, 15.0], [2.1, 6.29, 15.34], [0.0, 4.19, 17.55], [2.1, 6.29, 17.89], [4.19, 8.39, 19.63], [-0.0, 6.29, 20.03], [2.1, 4.19, 20.03], [2.1, 6.29, 21.83], [-0.0, 6.29, 23.64], [2.1, 4.19, 23.64], [0.0, 4.19, 24.03], [2.1, 6.29, 25.78], [4.19, 8.39, 26.12], [2.1, 6.29, 28.32], [-0.0, 4.19, 28.66], [2.1, 6.29, 30.41], [2.1, 4.19, 30.8], [-0.0, 6.29, 30.8], [0.0, 4.22, 32.67], [2.09, 4.23, 34.62], [-0.01, 6.29, 34.47], [2.08, 6.36, 34.89], [-8.27, 4.14, 36.61], [2.13, 6.76, 36.9], [-2.1, 2.1, 6.78], [0.0, 8.38, 7.11], [-2.1, 2.1, 8.84], [2.1, 8.39, 9.24], [-0.0, 10.48, 9.24], [-0.0, 8.38, 11.05], [2.1, 8.39, 12.87], [0.0, 10.48, 12.87], [-2.1, 2.1, 13.26], [-0.0, 8.39, 15.0], [-2.1, 2.1, 15.34], [0.0, 8.39, 17.55], [-2.1, 2.1, 17.89], [-0.0, 4.19, 19.63], [0.0, 10.48, 20.03], [2.1, 8.39, 20.03], [-2.1, 2.1, 21.83], [0.0, 10.48, 23.64], [2.1, 8.39, 23.64], [0.0, 8.39, 24.03], [-2.1, 2.1, 25.78], [-0.0, 4.19, 26.12], [-2.1, 2.1, 28.32], [-0.0, 8.39, 28.66], [-2.1, 2.1, 30.41], [2.1, 8.39, 30.8], [0.0, 10.48, 30.8], [-0.01, 8.38, 32.68], [2.11, 8.42, 34.25], [0.0, 10.47, 34.57], [-2.06, 2.09, 34.8], [0.06, 3.92, 36.71], [-1.87, 2.04, 36.85], [-7.59, 3.96, 57.22], [0.3, 0.76, 56.82], [-0.3, 1.84, 56.39], [0.42, 2.96, 55.48], [-0.32, 4.2, 54.73], [-6.34, 7.15, 55.16], [-1.24, 4.9, 54.35], [-5.33, 7.2, 54.5], [-2.08, 5.61, 53.92], [-4.32, 7.28, 53.86], [-3.2, 6.42, 52.92], [-0.22, 1.26, 52.02], [2.25, 7.38, 52.03], [-0.02, 2.22, 51.33], [2.06, 6.41, 51.33], [0.18, 3.19, 50.63], [1.88, 5.45, 50.61], [1.02, 4.32, 49.67], [-0.11, 5.17, 48.72], [-6.23, 7.66, 48.73], [-1.07, 5.36, 48.01], [-5.27, 7.48, 48.02], [-2.04, 5.55, 47.31], [-4.31, 7.27, 47.31], [-3.17, 6.41, 46.37], [-0.22, 1.26, 45.42], [2.25, 7.38, 45.43], [-0.02, 2.22, 44.72], [2.06, 6.41, 44.72], [0.18, 3.19, 44.03], [1.88, 5.45, 44.01], [1.05, 4.3, 43.13], [-0.1, 5.06, 42.12], [-6.18, 7.71, 42.15], [-1.1, 5.02, 41.47], [-5.29, 7.13, 41.61], [-2.09, 4.95, 40.76], [-4.31, 6.58, 41.11], [-3.68, 5.21, 40.46], [1.62, 6.57, 40.04], [1.84, 5.45, 39.45], [1.98, 4.4, 38.93], [-1.3, 6.06, 57.22], [-1.79, 7.05, 56.82], [-2.4, 8.13, 56.39], [-1.68, 9.24, 55.48], [-2.42, 10.49, 54.73], [-0.05, 9.25, 55.16], [-3.34, 11.19, 54.35], [0.96, 9.3, 54.5], [-4.18, 11.9, 53.92], [1.97, 9.38, 53.86], [3.09, 8.52, 52.92], [-2.32, 7.55, 52.02], [-4.04, 5.28, 52.03], [-2.12, 8.51, 51.33], [-4.23, 4.31, 51.33], [-1.92, 9.48, 50.63], [-4.41, 3.35, 50.61], [-1.07, 10.61, 49.67], [-2.21, 11.46, 48.72], [0.05, 9.75, 48.73], [-3.17, 11.65, 48.01], [1.02, 9.58, 48.02], [-4.14, 11.84, 47.31], [1.98, 9.37, 47.31], [3.12, 8.51, 46.37], [-2.32, 7.55, 45.42], [-4.04, 5.28, 45.43], [-2.12, 8.51, 44.72], [-4.23, 4.31, 44.72], [-1.92, 9.48, 44.03], [-4.41, 3.35, 44.01], [-0.93, 10.51, 43.16], [-1.92, 11.18, 41.94], [0.35, 9.63, 42.46], [-2.98, 11.14, 41.4], [1.36, 9.12, 42.14], [-4.03, 11.06, 40.76], [2.47, 8.63, 41.86], [2.77, 7.31, 40.9], [-4.55, 4.17, 39.58], [-4.25, 2.91, 39.47], [0.16, 10.15, 39.32]], "relaxed_positions_A": [[-2.1, 6.29, 6.78], [-4.19, 4.19, 7.11], [-2.1, 6.29, 8.84], [-2.1, 4.19, 9.24], [-4.19, 6.29, 9.24], [-4.19, 4.19, 11.05], [-2.1, 4.19, 12.87], [-4.19, 6.29, 12.87], [-2.1, 6.29, 13.26], [-4.19, 4.19, 15.0], [-2.1, 6.29, 15.34], [-4.19, 4.19, 17.55], [-2.1, 6.29, 17.89], [0.0, 8.39, 19.63], [-4.19, 6.29, 20.03], [-2.1, 4.19, 20.03], [-2.1, 6.29, 21.83], [-4.19, 6.29, 23.64], [-2.1, 4.19, 23.64], [-4.19, 4.19, 24.03], [-2.1, 6.29, 25.78], [0.0, 8.39, 26.12], [-2.1, 6.29, 28.32], [-4.19, 4.19, 28.66], [-2.1, 6.29, 30.41], [-2.1, 4.19, 30.8], [-4.19, 6.29, 30.8], [-4.21, 4.19, 32.61], [-2.19, 4.21, 34.68], [-4.21, 6.29, 34.5], [-2.16, 6.32, 34.96], [0.4, 8.66, 37.34], [-2.84, 6.4, 37.53], [-2.1, 10.49, 6.78], [-4.19, 8.38, 7.11], [-2.1, 10.48, 8.84], [-2.1, 8.39, 9.24], [-4.19, 10.48, 9.24], [-4.19, 8.38, 11.05], [-2.1, 8.39, 12.87], [-4.19, 10.48, 12.87], [-2.1, 10.48, 13.26], [-4.19, 8.39, 15.0], [-2.1, 10.48, 15.34], [-4.19, 8.39, 17.55], [-2.1, 10.48, 17.89], [-4.19, 4.19, 19.63], [-4.19, 10.48, 20.03], [-2.1, 8.39, 20.03], [-2.1, 10.48, 21.83], [-4.19, 10.48, 23.64], [-2.1, 8.39, 23.64], [-4.19, 8.39, 24.03], [-2.1, 10.48, 25.78], [-4.19, 4.19, 26.12], [-2.1, 10.48, 28.32], [-4.19, 8.39, 28.66], [-2.1, 10.48, 30.41], [-2.1, 8.39, 30.8], [-4.19, 10.48, 30.8], [-4.22, 8.41, 32.65], [-2.13, 8.29, 34.34], [-4.19, 10.44, 34.5], [-2.09, 10.33, 34.86], [-4.42, 4.14, 36.48], [-1.91, 10.51, 36.89], [-6.29, 6.29, 6.78], [-4.19, 12.58, 7.11], [-6.29, 6.29, 8.84], [-6.29, 4.19, 9.24], [-0.0, 2.1, 9.24], [4.19, 8.38, 11.05], [-6.29, 4.19, 12.87], [0.0, 2.1, 12.87], [-6.29, 6.29, 13.26], [0.0, 0.0, 15.0], [-6.29, 6.29, 15.34], [-8.39, 4.19, 17.55], [-6.29, 6.29, 17.89], [-4.19, 8.39, 19.63], [0.0, 2.1, 20.03], [-6.29, 4.19, 20.03], [-6.29, 6.29, 21.83], [0.0, 2.1, 23.64], [-6.29, 4.19, 23.64], [-8.39, 4.19, 24.03], [-6.29, 6.29, 25.78], [-4.19, 8.39, 26.12], [-6.29, 6.29, 28.32], [0.0, 0.0, 28.66], [-6.29, 6.29, 30.41], [-6.29, 4.19, 30.8], [0.0, 2.1, 30.8], [-4.18, 12.53, 32.59], [-6.3, 4.16, 34.4], [-0.05, 2.13, 34.26], [-6.33, 6.28, 34.71], [-4.6, 8.42, 36.78], [-6.42, 6.28, 36.75], [2.09, 6.29, 6.78], [0.0, 4.19, 7.11], [2.1, 6.29, 8.84], [2.1, 4.19, 9.24], [-0.0, 6.29, 9.24], [-0.0, 4.19, 11.05], [2.1, 4.19, 12.87], [0.0, 6.29, 12.87], [2.1, 6.29, 13.26], [0.0, 4.19, 15.0], [2.1, 6.29, 15.34], [0.0, 4.19, 17.55], [2.1, 6.29, 17.89], [4.19, 8.39, 19.63], [0.0, 6.29, 20.03], [2.1, 4.19, 20.03], [2.1, 6.29, 21.83], [0.0, 6.29, 23.64], [2.1, 4.19, 23.64], [0.0, 4.19, 24.03], [2.1, 6.29, 25.78], [4.19, 8.39, 26.12], [2.1, 6.29, 28.32], [0.0, 4.19, 28.66], [2.1, 6.29, 30.41], [2.1, 4.19, 30.8], [0.0, 6.29, 30.8], [-0.02, 4.22, 32.63], [2.05, 4.25, 34.5], [-0.1, 6.17, 34.85], [2.03, 6.38, 34.9], [-8.23, 4.13, 36.53], [2.34, 6.77, 36.88], [-2.1, 2.1, 6.78], [0.0, 8.38, 7.11], [-2.1, 2.1, 8.84], [2.1, 8.39, 9.24], [-0.0, 10.48, 9.24], [-0.0, 8.38, 11.05], [2.1, 8.39, 12.87], [0.0, 10.48, 12.87], [-2.1, 2.1, 13.26], [0.0, 8.39, 15.0], [-2.1, 2.1, 15.34], [0.0, 8.39, 17.55], [-2.1, 2.1, 17.89], [0.0, 4.19, 19.63], [0.0, 10.48, 20.03], [2.1, 8.39, 20.03], [-2.1, 2.1, 21.83], [0.0, 10.48, 23.64], [2.1, 8.39, 23.64], [0.0, 8.39, 24.03], [-2.1, 2.1, 25.78], [0.0, 4.19, 26.12], [-2.1, 2.1, 28.32], [0.0, 8.39, 28.66], [-2.1, 2.1, 30.41], [2.1, 8.39, 30.8], [0.0, 10.48, 30.8], [-0.04, 8.37, 32.6], [2.08, 8.33, 34.12], [-0.02, 10.49, 34.3], [-2.15, 1.99, 34.72], [-0.1, 3.85, 36.58], [-1.89, 1.83, 36.74], [-7.52, 3.8, 56.4], [0.38, 0.61, 56.01], [-0.23, 1.69, 55.57], [0.5, 2.8, 54.67], [-0.25, 4.04, 53.92], [-6.26, 7.0, 54.35], [-1.17, 4.74, 53.54], [-5.26, 7.05, 53.69], [-2.01, 5.46, 53.1], [-4.24, 7.13, 53.05], [-3.12, 6.27, 52.11], [-0.15, 1.1, 51.21], [2.33, 7.22, 51.22], [0.06, 2.07, 50.51], [2.13, 6.25, 50.51], [0.26, 3.03, 49.82], [1.96, 5.3, 49.79], [1.1, 4.16, 48.86], [-0.04, 5.01, 47.91], [-6.16, 7.5, 47.91], [-0.99, 5.21, 47.2], [-5.19, 7.32, 47.21], [-1.97, 5.39, 46.49], [-4.23, 7.12, 46.49], [-3.1, 6.26, 45.56], [-0.15, 1.1, 44.61], [2.33, 7.22, 44.61], [0.06, 2.07, 43.91], [2.13, 6.25, 43.91], [0.26, 3.03, 43.21], [1.96, 5.3, 43.19], [1.13, 4.13, 42.25], [-0.08, 4.93, 41.4], [-6.05, 7.55, 41.34], [-0.85, 5.51, 40.68], [-5.15, 7.31, 40.57], [-1.6, 6.14, 39.96], [-4.23, 7.11, 39.81], [-3.08, 5.99, 39.07], [1.8, 6.79, 39.75], [1.71, 5.66, 39.14], [1.53, 4.59, 38.68], [-1.23, 5.9, 56.4], [-1.72, 6.89, 56.01], [-2.32, 7.98, 55.57], [-1.6, 9.09, 54.67], [-2.34, 10.33, 53.92], [0.03, 9.09, 54.35], [-3.26, 11.03, 53.54], [1.03, 9.14, 53.69], [-4.1, 11.75, 53.1], [2.05, 9.22, 53.05], [3.17, 8.36, 52.11], [-2.25, 7.39, 51.21], [-3.96, 5.12, 51.22], [-2.04, 8.36, 50.51], [-4.16, 4.16, 50.51], [-1.84, 9.32, 49.82], [-4.33, 3.2, 49.79], [-1.0, 10.45, 48.86], [-2.13, 11.3, 47.91], [0.13, 9.6, 47.91], [-3.09, 11.49, 47.2], [1.1, 9.42, 47.21], [-4.06, 11.68, 46.49], [2.06, 9.21, 46.49], [3.19, 8.35, 45.56], [-2.25, 7.39, 44.61], [-3.96, 5.12, 44.61], [-2.04, 8.36, 43.91], [-4.16, 4.16, 43.91], [-1.84, 9.32, 43.21], [-4.33, 3.2, 43.19], [-0.72, 10.25, 42.38], [-1.58, 10.74, 40.99], [0.63, 9.27, 42.13], [-2.64, 11.01, 40.53], [1.73, 9.02, 41.76], [-3.72, 11.25, 39.99], [2.89, 8.71, 41.46], [3.12, 7.47, 40.38], [-3.74, 4.46, 39.26], [-3.43, 3.24, 39.37], [0.94, 10.45, 39.44]], "largest_force_eV_per_A": 0.079}, "notes_on_the_results": {"warnings": ["SiC₂N₄'s bare levels, and so the dipole, are those of its partly filled plane, and may be far from a real surface's. So may the line-up, where the crystals hardly bond.", "The joined cell has rearranged, moving an atom of N in SiC₂N₄ by 3.3 Å, and another search could end elsewhere.", "Alone, the slab of SiC₂N₄ has rearranged, moving an atom of N by 3.7 Å. Its bare levels are that slab's, and the work is measured against it.", "The joined cell is the search's own, and wasn't started again from the lower bare film, so it may not be the lowest. A lower one would have a higher work, and could have another line-up and dipole.", "The comparison with measurements had each search's own bare slabs and joined cell, so it doesn't test a work that is found this way."], "why_null": "Values of valence_offset_eV, conduction_offset_eV, work_of_separation_J_per_m2, interface_dipole_eV and alignment that aren't known to be sound are left out."}, "run_times": ["structure search with the learned potential PET-MAD and D3 (249 atoms): 1,607 s on 16 vCPUs (AMD EPYC).", "r²SCAN+rVV10 potentials and edges of a bulk crystal in our DFT code, 2 runs (11 to 14 atoms): 5 to 12 s each on 16 vCPUs (AMD EPYC).", "HSE06 band edges of a bulk crystal in our DFT code, 2 runs (11 to 14 atoms): 7 to 8 s each on 16 vCPUs (AMD EPYC).", "r²SCAN+rVV10 relaxation of a slab in our DFT code, 3 runs (84 to 249 atoms): 103 to 1,731 s each on 16 vCPUs (AMD EPYC, Intel Xeon).", "r²SCAN+rVV10 single point of a slab in our DFT code, 3 runs (84 to 249 atoms): 35 to 213 s each on 16 vCPUs (AMD EPYC, Intel Xeon).", "r²SCAN+rVV10 relaxation of the film that starts from the table's slab in our DFT code (84 atoms): 153 s on 16 vCPUs (Intel Xeon).", "r²SCAN+rVV10 single point of the film that starts from the table's slab in our DFT code (84 atoms): 53 s on 16 vCPUs (Intel Xeon).", "HSE06 band edges of Ba₃In₂O₆, at listed points and over the zone, in our DFT code (11 atoms): 17 s on 16 vCPUs (Intel Xeon).", "HSE06 band edges of SiC₂N₄, at listed points and over the zone, in our DFT code (14 atoms): 13 s on 16 vCPUs (AMD EPYC)."]}